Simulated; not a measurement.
{"material": "R-3m SrCN₂(01-12) on C2/c Y₂MoO₆(010)", "family": "junctions of semiconductors and insulators", "design": {"substrate": "Y2MoO6", "film": "SrCN2", "fit": 1}, "method": "One abrupt interface between two stoichiometric slabs in vacuum, at 0 K, with the film strained to the substrate. Indices are on the axes of each space group's standard setting. Each crystal was relaxed beforehand in r²SCAN+rVV10 in VASP. The learned potential PET-MAD ranked its faces and endings, and with D3 chose the arrangement, and but for magnetic metals and some other magnets set the film's thinning and inner displacements and each slab's far face, which DFT holds as they are. r²SCAN+rVV10 in our DFT code (PAW, 480 eV, dipole correction) relaxed up to 6 Å on each side of the interface, and the same atoms of each slab alone, for up to three pairs of endings. The values are those of the pair with the highest work of separation less the cost of its two cuts, which is the potential's less what the bare slabs gain in DFT. Band edges are those of the unstrained bulk crystals in HSE06, plus any spin–orbit shift from r²SCAN in VASP, lined up by the atoms' potentials in each slab's middle, and followed to the interface along any field there.", "check_against_measurements": {"summary": "The valence offsets were compared with published measurements on 103 pairs, whatever face was measured, and the conduction offsets on 40, many of them derived from measured gaps. They were 0.91 and 0.93 eV off (root mean square). Half of the valence offsets were within 0.38 eV, but 19 missed by over 1 eV, and the worst by 3.9 eV. Sorted afterwards, those with a face that is said to be made neutral by a partly filled plane, or with a warning of a field, did no better than predicting no change, and those with a gap of over 6 eV were about 1.2 eV off. The work and the dipole are unchecked. About a fifth of the library was added after this comparison: most of its magnets, ordered alloys and semimetals, every crystal of over 24 atoms, and those with Pr, Nd or a noble gas.", "properties": {"valence offset": {"bar": "missed, with a mean error in a change of 0.92 eV, against a bar of 0.35 and 1.76 for predicting no change", "least_change_taken_as_resolved": "0.95 eV"}, "conduction offset": {"bar": "missed, with a mean error in a change of 0.70 eV, against a bar of 0.35 and 1.42 for predicting no change", "least_change_taken_as_resolved": "0.95 eV"}}}, "known_limit": "Our DFT code often warns that a k-mesh, which is shifted off Γ, lacks the crystal's symmetry. For 107 bulk crystals with that warning, the HSE06 gaps were within 0.1 eV of VASP's. Its effect on the slabs is untested.", "warnings": ["Only those faces of Y₂MoO₆ that have small cells were tried, so it may have one of lower energy.", "Nothing tests how far the two crystals would react in time, or whether this interface could be grown. Other faces, endings or oxygen contents can give very different values."], "caution": "Some of these results are doubtful; see the notes after them.", "substrate": {"formula": "Y2MoO6", "space_group": "C2/c", "lattice_lengths_A": [16.307, 10.98, 5.335], "face": "(010)", "cells_in_the_ending": 1, "outer_planes_before_relaxing": "O, O₃ at 0.5 Å, O₂ at 0.8 Å, Y₃ at 1.4 Å (the cut goes through a plane of O₄, and leaves it partly filled, with O)", "on_the_relaxed_bare_face": "each element's outermost atom lies at a depth of 0.0 Å for O, 0.9 Å for Y and 1.2 Å for Mo", "hse06_gap_eV": 3.33, "r2scan_rvv10_gap_without_spin_orbit_coupling_eV": 2.3, "spin_orbit_coupling_included": true, "bare_ionisation_energy_eV": 7.79, "bare_electron_affinity_eV": 4.46}, "film": {"formula": "SrCN2", "space_group": "R-3m", "lattice_lengths_A": [3.952, 3.952, 15.122], "face": "(01-12)", "cells_in_the_ending": 1, "outer_planes_before_relaxing": "N, SrC at 0.5 Å, N at 1.0 Å", "on_the_relaxed_bare_face": "each element's outermost atom lies at a depth of 0.0 Å for N, 0.5 Å for C and 0.6 Å for Sr", "note": "The lattice lengths are the unstrained crystal's, and the bare levels the strained film's.", "hse06_gap_eV": 4.41, "r2scan_rvv10_gap_without_spin_orbit_coupling_eV": 3.46, "spin_orbit_coupling_included": true, "bare_ionisation_energy_eV": 5.34, "bare_electron_affinity_eV": 0.93}, "fit": "4 cells of SrCN₂(01-12) on 1 of Y₂MoO₆(010), with [01-1-1] along [001], in 82.6 Å² and 240 atoms; the film is strained by −1.7% and −3.9% in the plane and +4.0% along its normal", "values": {"valence_offset_eV": 1.04, "conduction_offset_eV": 2.12, "work_of_separation_J_per_m2": 1.15, "shortest_distance_across_A": 2.29, "interface_dipole_eV": -1.41, "alignment": "staggered (type II), with the lower conduction edge in Y₂MoO₆ and the higher valence edge in SrCN₂"}, "standard_errors": {}, "definitions": {"valence_offset_eV": "The film's valence edge less the substrate's.", "conduction_offset_eV": "The film's conduction edge less the substrate's.", "work_of_separation_J_per_m2": "The energy to part the interface into two relaxed slabs, with the film still strained.", "shortest_distance_across_A": "The shortest distance between an atom of the substrate and one of the film.", "interface_dipole_eV": "How far joining raises the film's levels against the substrate's, from where a common vacuum level puts them."}, "search": ["the learned potential PET-MAD, with D3's dispersion, relaxed 30 placings of 2 pairs of endings, and has a work of separation of 1.19 J/m² for this one", "Y₂MoO₆ ends, before relaxing and in one cell of its face, in O, O₃ at 0.5 Å, O₂ at 0.8 Å, Y₃ at 1.4 Å (the cut goes through a plane of O₄, and leaves it partly filled, with O)", "SrCN₂ ends, before relaxing and in one cell of its face, in N, SrC at 0.5 Å, N at 1.0 Å"], "other_endings": ["in the same DFT with Y₂MoO₆ ending in O₄, O₂ at 0.4 Å, Y₃ at 1.0 Å, YMo₂ at 1.3 Å, which ranks 0.04 J/m² behind: valence offset +1.10 eV, conduction offset +2.17 eV, dipole −1.39 eV and work of separation 1.01 J/m², with a bare ionisation energy of 7.83 eV for Y₂MoO₆ and Sr–O nearest across (its joined cell's furthest atom, of O, moved 0.74 Å)"], "bonding": "shortest distance across 2.29 Å (Sr–O, the film's atom first); contacts within 1.17 times their covalent radii and 0.7 Å of both atoms' shortest: Sr–O 7.3 per nm² at 2.29–2.96 Å, N–Y 4.8 per nm² at 2.53–2.66 Å, C–Y 1.2 per nm² at 3.08 Å", "structure": {"cell_A": [[5.335, 0.0, 0.0], [0.23, 15.488, 0.0], [0.0, 0.0, 53.76]], "symbols": "O O O O O O Y Y Y Y Mo Mo O O O O O O O O O O O O Mo Mo Y Y Y Y O O O O O O O O O O O O Y Y Y Y Mo Mo O O O O O O O O O O O O Mo Mo Y Y Y Y O O O O O O O O O O O O Y Y Y Y Mo Mo O O O O O O O O O O O O Mo Mo Y Y Y Y O O O O O O O O O O O O Y Y Y Y Mo Mo O O O O O O O O O O O O Mo Mo Y Y Y Y O O O O O O N Sr C N N Sr C N N Sr C N N Sr C N N Sr C N N Sr C N N Sr C N N Sr C N N Sr C N N Sr C N N Sr C N N Sr C N N Sr C N N Sr C N N Sr C N N Sr C N N Sr C N N Sr C N N Sr C N N Sr C N N Sr C N N Sr C N N Sr C N N Sr C N", "substrate_atoms": 144, "positions_from_the_learned_potential_A": [[4.6, 1.83, 6.77], [0.61, 14.28, 6.89], [5.03, 9.29, 6.94], [2.71, 6.64, 6.88], [3.16, 11.38, 7.13], [4.79, 4.74, 7.02], [4.35, 0.04, 7.83], [1.6, 12.9, 8.01], [0.66, 2.93, 7.73], [1.2, 7.89, 8.18], [4.15, 10.28, 8.1], [3.6, 5.62, 8.0], [5.28, 11.56, 8.81], [2.53, 4.26, 8.57], [2.76, 9.37, 8.9], [4.95, 6.5, 8.94], [2.96, 14.34, 9.03], [0.27, 1.27, 9.22], [5.34, 9.12, 9.54], [2.46, 6.68, 9.54], [5.51, 13.97, 9.7], [2.97, 1.61, 9.65], [2.75, 11.96, 9.9], [5.31, 3.73, 9.75], [4.07, 13.09, 10.46], [4.27, 2.42, 10.54], [1.43, 0.01, 10.59], [1.26, 10.39, 10.84], [1.59, 5.12, 10.82], [4.08, 7.75, 10.87], [4.85, 11.88, 11.51], [3.38, 3.64, 11.51], [3.41, 14.24, 11.65], [4.9, 1.25, 11.74], [2.72, 9.18, 11.87], [0.15, 6.32, 11.86], [2.83, 6.32, 12.28], [5.4, 9.16, 12.28], [2.19, 1.24, 12.43], [0.7, 14.25, 12.43], [0.74, 3.65, 12.64], [2.16, 11.84, 12.64], [1.45, 7.74, 13.27], [4.28, 5.13, 13.36], [3.95, 10.36, 13.36], [4.0, 0.0, 13.57], [1.55, 2.39, 13.64], [1.34, 13.1, 13.64], [2.78, 3.55, 14.33], [5.45, 11.94, 14.33], [0.15, 1.64, 14.5], [2.74, 13.85, 14.5], [5.38, 6.61, 14.68], [2.85, 8.87, 14.68], [2.73, 1.13, 14.98], [5.5, 14.36, 14.98], [2.63, 6.11, 15.15], [0.27, 9.38, 15.15], [5.34, 4.19, 15.33], [2.89, 11.29, 15.33], [1.23, 5.36, 16.02], [1.67, 10.13, 16.02], [4.12, 7.74, 16.09], [3.83, 2.61, 16.3], [4.4, 12.88, 16.3], [1.33, 0.0, 16.39], [2.04, 4.1, 17.02], [0.85, 11.39, 17.02], [0.59, 6.51, 17.23], [2.31, 8.98, 17.23], [5.29, 1.42, 17.37], [2.95, 14.07, 17.37], [0.28, 14.07, 17.77], [2.62, 1.42, 17.77], [4.98, 8.98, 17.92], [3.26, 6.51, 17.92], [3.52, 11.39, 18.13], [4.71, 4.1, 18.13], [4.0, 0.0, 18.76], [1.73, 12.88, 18.85], [1.17, 2.61, 18.85], [1.45, 7.74, 19.06], [4.33, 10.13, 19.13], [3.9, 5.36, 19.13], [0.23, 11.29, 19.82], [2.67, 4.19, 19.82], [2.94, 9.38, 19.99], [5.3, 6.11, 19.99], [2.83, 14.36, 20.17], [0.07, 1.13, 20.17], [0.18, 8.87, 20.47], [2.72, 6.61, 20.47], [5.41, 13.85, 20.64], [2.82, 1.64, 20.64], [2.78, 11.94, 20.82], [0.11, 3.55, 20.82], [4.01, 13.1, 21.51], [4.22, 2.39, 21.51], [1.33, 0.0, 21.58], [1.28, 10.36, 21.79], [1.61, 5.13, 21.79], [4.12, 7.74, 21.88], [4.83, 11.84, 22.51], [3.4, 3.65, 22.51], [3.37, 14.25, 22.72], [4.86, 1.24, 22.72], [2.74, 9.17, 22.86], [0.16, 6.32, 22.85], [2.82, 6.32, 23.25], [5.41, 9.17, 23.26], [2.19, 1.26, 23.44], [0.68, 14.24, 23.49], [0.74, 3.63, 23.67], [2.18, 11.87, 23.66], [1.45, 7.74, 24.24], [4.25, 5.13, 24.32], [3.98, 10.37, 24.33], [4.25, 15.48, 24.56], [1.58, 2.4, 24.68], [1.34, 13.07, 24.67], [2.66, 3.71, 25.47], [5.47, 11.91, 25.36], [0.26, 1.55, 25.54], [2.68, 13.98, 25.48], [5.34, 6.58, 25.58], [2.8, 8.99, 25.62], [2.88, 1.24, 25.92], [5.38, 14.33, 26.15], [2.6, 6.34, 26.08], [0.2, 9.26, 26.09], [5.39, 4.11, 26.36], [2.81, 11.43, 26.35], [1.21, 5.42, 26.88], [1.61, 10.14, 26.9], [4.09, 7.79, 27.06], [3.6, 2.81, 27.44], [4.2, 12.91, 27.41], [1.41, 0.07, 27.25], [2.25, 4.61, 28.08], [0.6, 11.18, 27.91], [0.38, 6.44, 28.06], [2.28, 9.12, 28.18], [2.55, 13.93, 28.24], [2.08, 1.78, 28.37], [3.66, 9.64, 46.99], [2.18, 11.6, 46.43], [4.81, 13.54, 46.45], [0.58, 13.56, 45.9], [2.52, 11.6, 43.9], [0.92, 13.56, 43.29], [3.57, 11.62, 43.26], [4.61, 11.65, 42.62], [1.29, 9.63, 40.71], [5.02, 11.68, 40.05], [2.38, 13.62, 40.05], [3.4, 13.74, 39.39], [5.3, 11.57, 37.47], [3.69, 13.62, 36.81], [0.99, 11.68, 36.81], [2.01, 11.8, 36.14], [3.93, 9.74, 34.23], [2.38, 11.73, 33.58], [5.24, 13.7, 33.59], [0.95, 13.83, 32.95], [2.68, 11.56, 31.04], [1.44, 13.75, 30.34], [3.69, 11.94, 30.45], [4.68, 12.33, 29.85], [3.6, 5.77, 46.99], [2.12, 7.73, 46.43], [4.75, 9.66, 46.45], [0.52, 9.69, 45.9], [2.46, 7.72, 43.9], [0.87, 9.69, 43.29], [3.51, 7.75, 43.26], [4.56, 7.78, 42.62], [1.24, 5.76, 40.71], [4.96, 7.81, 40.05], [2.32, 9.75, 40.05], [3.35, 9.87, 39.39], [5.24, 7.69, 37.47], [3.63, 9.75, 36.81], [0.93, 7.81, 36.81], [1.96, 7.93, 36.14], [3.88, 5.99, 34.24], [2.22, 7.89, 33.53], [4.95, 9.82, 33.56], [0.64, 9.89, 32.89], [2.43, 7.84, 30.96], [0.84, 9.93, 30.26], [3.44, 7.97, 30.28], [4.46, 8.08, 29.6], [3.54, 1.9, 46.99], [2.06, 3.86, 46.43], [4.69, 5.79, 46.45], [0.46, 5.82, 45.9], [2.41, 3.85, 43.9], [0.81, 5.81, 43.29], [3.45, 3.88, 43.26], [4.5, 3.91, 42.62], [1.18, 1.89, 40.71], [4.9, 3.94, 40.05], [2.26, 5.88, 40.05], [3.29, 6.0, 39.39], [5.18, 3.82, 37.47], [3.57, 5.88, 36.81], [0.87, 3.94, 36.81], [1.9, 4.06, 36.14], [4.01, 2.11, 34.27], [2.32, 4.01, 33.6], [4.91, 5.94, 33.58], [0.62, 5.9, 32.93], [2.68, 4.08, 31.07], [0.86, 5.85, 30.35], [3.65, 3.87, 30.34], [4.62, 3.66, 29.61], [3.72, 13.51, 46.99], [2.24, 15.47, 46.43], [4.64, 1.92, 46.45], [0.41, 1.95, 45.9], [2.58, 15.47, 43.9], [0.75, 1.94, 43.29], [3.4, 0.01, 43.26], [4.44, 0.04, 42.62], [1.35, 13.5, 40.71], [4.85, 0.07, 40.05], [2.21, 2.0, 40.05], [3.23, 2.12, 39.39], [5.35, 15.44, 37.47], [3.51, 2.0, 36.81], [0.82, 0.07, 36.81], [1.84, 0.19, 36.14], [4.2, 13.57, 34.22], [2.5, 0.12, 33.52], [5.07, 2.05, 33.65], [0.79, 2.0, 33.03], [3.13, 0.15, 30.92], [1.1, 2.02, 30.43], [4.02, 0.13, 30.07], [4.96, 0.12, 29.26]], "relaxed_positions_A": [[4.6, 1.83, 6.77], [0.61, 14.28, 6.89], [5.03, 9.29, 6.94], [2.71, 6.64, 6.88], [3.16, 11.38, 7.13], [4.79, 4.74, 7.02], [4.35, 0.04, 7.83], [1.6, 12.9, 8.01], [0.66, 2.93, 7.73], [1.2, 7.89, 8.18], [4.15, 10.28, 8.1], [3.6, 5.62, 8.0], [5.28, 11.56, 8.81], [2.53, 4.26, 8.57], [2.76, 9.37, 8.9], [4.95, 6.5, 8.94], [2.96, 14.34, 9.03], [0.27, 1.27, 9.22], [5.34, 9.12, 9.54], [2.46, 6.68, 9.54], [5.51, 13.97, 9.7], [2.97, 1.61, 9.65], [2.75, 11.96, 9.9], [5.31, 3.73, 9.75], [4.07, 13.09, 10.46], [4.27, 2.42, 10.54], [1.43, 0.01, 10.59], [1.26, 10.39, 10.84], [1.59, 5.12, 10.82], [4.08, 7.75, 10.87], [4.85, 11.88, 11.51], [3.38, 3.64, 11.51], [3.41, 14.24, 11.65], [4.9, 1.25, 11.74], [2.72, 9.18, 11.87], [0.15, 6.32, 11.86], [2.83, 6.32, 12.28], [5.4, 9.16, 12.28], [2.19, 1.24, 12.43], [0.7, 14.25, 12.43], [0.74, 3.65, 12.64], [2.16, 11.84, 12.64], [1.45, 7.74, 13.27], [4.28, 5.13, 13.36], [3.95, 10.36, 13.36], [4.0, 0.0, 13.57], [1.55, 2.39, 13.64], [1.34, 13.1, 13.64], [2.78, 3.55, 14.33], [5.45, 11.94, 14.33], [0.15, 1.64, 14.5], [2.74, 13.85, 14.5], [5.38, 6.61, 14.68], [2.85, 8.87, 14.68], [2.73, 1.13, 14.98], [5.5, 14.36, 14.98], [2.63, 6.11, 15.15], [0.27, 9.38, 15.15], [5.34, 4.19, 15.33], [2.89, 11.29, 15.33], [1.23, 5.36, 16.02], [1.67, 10.13, 16.02], [4.12, 7.74, 16.09], [3.83, 2.61, 16.3], [4.4, 12.88, 16.3], [1.33, 0.0, 16.39], [2.04, 4.1, 17.02], [0.85, 11.39, 17.02], [0.59, 6.51, 17.23], [2.31, 8.98, 17.23], [5.29, 1.42, 17.37], [2.95, 14.07, 17.37], [0.28, 14.07, 17.77], [2.62, 1.42, 17.77], [4.98, 8.98, 17.92], [3.26, 6.51, 17.92], [3.52, 11.39, 18.13], [4.71, 4.1, 18.13], [4.0, 0.0, 18.76], [1.73, 12.88, 18.85], [1.17, 2.61, 18.85], [1.45, 7.74, 19.06], [4.33, 10.13, 19.13], [3.9, 5.36, 19.13], [0.23, 11.29, 19.82], [2.67, 4.19, 19.82], [2.94, 9.38, 19.99], [5.3, 6.11, 19.99], [2.83, 14.36, 20.17], [0.07, 1.13, 20.17], [0.18, 8.87, 20.47], [2.72, 6.61, 20.47], [5.41, 13.85, 20.64], [2.82, 1.64, 20.64], [2.78, 11.94, 20.82], [0.11, 3.55, 20.82], [4.01, 13.1, 21.51], [4.22, 2.39, 21.51], [1.33, 0.0, 21.58], [1.28, 10.36, 21.79], [1.61, 5.13, 21.79], [4.12, 7.74, 21.88], [4.83, 11.84, 22.51], [3.4, 3.65, 22.51], [3.37, 14.25, 22.72], [4.86, 1.24, 22.72], [2.74, 9.18, 22.86], [0.16, 6.31, 22.85], [2.83, 6.32, 23.24], [5.4, 9.17, 23.25], [2.2, 1.26, 23.43], [0.68, 14.24, 23.48], [0.74, 3.63, 23.67], [2.17, 11.86, 23.67], [1.45, 7.74, 24.24], [4.25, 5.14, 24.33], [3.97, 10.37, 24.34], [4.25, 15.47, 24.56], [1.58, 2.39, 24.67], [1.33, 13.08, 24.67], [2.7, 3.67, 25.44], [5.44, 11.93, 25.35], [0.26, 1.55, 25.55], [2.68, 13.97, 25.48], [5.34, 6.6, 25.57], [2.8, 8.97, 25.61], [2.88, 1.22, 25.92], [5.4, 14.34, 26.12], [2.61, 6.32, 26.04], [0.2, 9.27, 26.07], [5.38, 4.13, 26.36], [2.86, 11.39, 26.38], [1.22, 5.42, 26.88], [1.62, 10.13, 26.9], [4.1, 7.79, 27.06], [3.62, 2.8, 27.44], [4.22, 12.91, 27.42], [1.41, 0.06, 27.24], [2.26, 4.6, 28.06], [0.6, 11.19, 27.89], [0.42, 6.48, 28.05], [2.25, 9.08, 28.17], [2.53, 13.9, 28.23], [2.06, 1.8, 28.35], [3.66, 9.64, 46.95], [2.18, 11.6, 46.39], [4.81, 13.53, 46.42], [0.58, 13.56, 45.86], [2.52, 11.59, 43.86], [0.93, 13.55, 43.26], [3.57, 11.62, 43.23], [4.62, 11.65, 42.59], [1.3, 9.63, 40.67], [5.02, 11.68, 40.01], [2.38, 13.62, 40.01], [3.41, 13.74, 39.35], [5.3, 11.56, 37.43], [3.69, 13.61, 36.77], [0.99, 11.68, 36.77], [2.02, 11.8, 36.11], [3.92, 9.73, 34.19], [2.38, 11.72, 33.56], [5.25, 13.7, 33.56], [0.97, 13.83, 32.93], [2.68, 11.55, 31.01], [1.43, 13.75, 30.35], [3.7, 11.93, 30.44], [4.7, 12.32, 29.84], [3.6, 5.76, 46.95], [2.12, 7.72, 46.39], [4.75, 9.66, 46.42], [0.52, 9.69, 45.86], [2.47, 7.72, 43.86], [0.87, 9.68, 43.26], [3.51, 7.75, 43.23], [4.56, 7.78, 42.59], [1.24, 5.75, 40.67], [4.96, 7.81, 40.01], [2.32, 9.74, 40.01], [3.35, 9.86, 39.35], [5.24, 7.69, 37.43], [3.63, 9.74, 36.77], [0.93, 7.81, 36.77], [1.96, 7.93, 36.11], [3.88, 5.98, 34.2], [2.22, 7.88, 33.52], [4.95, 9.81, 33.53], [0.65, 9.89, 32.86], [2.42, 7.84, 30.94], [0.84, 9.92, 30.26], [3.44, 7.97, 30.27], [4.45, 8.08, 29.57], [3.55, 1.89, 46.95], [2.07, 3.85, 46.39], [4.7, 5.79, 46.42], [0.47, 5.82, 45.86], [2.41, 3.85, 43.86], [0.81, 5.81, 43.26], [3.46, 3.87, 43.23], [4.5, 3.9, 42.59], [1.18, 1.88, 40.67], [4.91, 3.94, 40.01], [2.26, 5.87, 40.01], [3.29, 5.99, 39.35], [5.18, 3.82, 37.43], [3.57, 5.87, 36.77], [0.88, 3.94, 36.77], [1.9, 4.06, 36.11], [4.02, 2.11, 34.23], [2.32, 4.01, 33.58], [4.92, 5.93, 33.55], [0.62, 5.88, 32.9], [2.68, 4.08, 31.04], [0.86, 5.85, 30.34], [3.66, 3.87, 30.33], [4.63, 3.67, 29.59], [3.72, 13.51, 46.95], [2.24, 15.47, 46.39], [4.64, 1.92, 46.42], [0.41, 1.94, 45.86], [2.58, 15.46, 43.86], [0.75, 1.94, 43.26], [3.4, 0.0, 43.23], [4.44, 0.03, 42.59], [1.35, 13.5, 40.67], [4.85, 0.06, 40.01], [2.21, 2.0, 40.01], [3.23, 2.12, 39.35], [5.36, 15.43, 37.43], [3.52, 2.0, 36.77], [0.82, 0.06, 36.77], [1.84, 0.18, 36.11], [4.2, 13.56, 34.18], [2.51, 0.12, 33.51], [5.08, 2.05, 33.62], [0.8, 1.99, 33.0], [3.13, 0.15, 30.87], [1.1, 2.02, 30.42], [4.01, 0.13, 30.02], [4.94, 0.13, 29.19]], "largest_force_eV_per_A": 0.058}, "notes_on_the_results": {"warnings": ["Y₂MoO₆'s bare levels, and so the dipole, are those of its partly filled plane, and may be far from a real surface's. So may the line-up, where the crystals hardly bond."]}, "run_times": ["structure search with the learned potential PET-MAD and D3 (240 atoms): 1,437 s on 16 vCPUs (AMD EPYC).", "r²SCAN+rVV10 potentials and edges of a bulk crystal in our DFT code, 2 runs (4 to 36 atoms): 8 to 29 s each on 16 vCPUs (AMD EPYC, Intel Xeon).", "HSE06 band edges of a bulk crystal in our DFT code (36 atoms): 14 s on 60 vCPUs (AMD EPYC).", "HSE06 band edges of a bulk crystal in our DFT code (4 atoms): 6 s on 16 vCPUs (AMD EPYC).", "r²SCAN+rVV10 relaxation of a slab in our DFT code, 5 runs (96 to 240 atoms): 142 to 1,533 s each on 16 vCPUs (Intel Xeon).", "r²SCAN+rVV10 single point of a slab in our DFT code, 5 runs (96 to 240 atoms): 63 to 491 s each on 16 vCPUs (Intel Xeon)."]}